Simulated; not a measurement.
{"formula": "GdO2", "space_group": "C2/m", "property": "magnetic ordering temperature, exchange couplings and magnons", "method": {"name": "r²SCAN fit to collinear orders' energies, with a classical Monte Carlo", "program": "The DFT code and UppASD 6.0.2", "known_error": "Our tests had too few crystals with such spins to give its error."}, "notes": ["The couplings are from the energies of collinear orders, with the relaxed crystal held. 32 runs were made, in cells of up to 24 atoms. The k-meshes have 30 to 108 points.", "The magnons are from linear spin-wave theory without anisotropy.", "The Curie–Weiss temperature is much rougher than an ordering temperature, and can have the wrong sign where couplings compete.", "A coupling's neighbours are the number of such pairs that an atom of its first site has, on average.", "The model lacks the coupling between spins two steps apart along a row of neighbours that repeats every 3.83 Å. Where other fits of ours had such a coupling, it made 23 of 149 otherwise stable orders unstable, so a spiral isn't ruled out for the crystal.", "With the same couplings, quantum spins S would have mean-field and Curie–Weiss temperatures (S + 1)/S times as large as these classical ones.", "The model leaves out the spins' dipolar energy, which matters where they order at a few kelvin.", "The remaining notes are on the crystal's structure and ground state.", "The gap in r²SCAN is typically 20 to 30% too narrow, by our tests.", "r²SCAN can choose the wrong magnetic order, or give one to a crystal that really has none."], "caution": "Some of these results are doubtful; see the notes after them.", "structure": {"cell": {"a": 6.587, "b": 3.901, "c": 6.342, "beta": 97.87}, "sites": [["Gd", "4i", 0.1968, 0, 0.2301], ["O", "4i", 0.1508, 0, 0.8576], ["O", "4i", 0.4182, 0, 0.5698]], "relaxed_in": "r²SCAN", "starting_structure": "a guess, made by putting other elements into another crystal's structure, and relaxing or resizing it with learned potentials"}, "values": {"neel_temperature_K": 4.1, "mean_field_temperature_K": 8.4, "curie_weiss_temperature_K": -16, "model_keeps_the_order": true, "magnon_bandwidth_meV": 0.7, "fastest_magnon_speed_km_per_s": 0.34, "slowest_magnon_speed_km_per_s": 0.08, "mean_spins_with_what_they_induce_μB": {"Gd": 7.0}, "chief_couplings": [{"pair": "Gd–Gd", "distance_Å": 3.63, "neighbours": 1, "spins": "opposed", "J_meV": -0.85}, {"pair": "Gd–Gd", "distance_Å": 3.66, "neighbours": 2, "spins": "opposed", "J_meV": -0.85}, {"pair": "Gd–Gd", "distance_Å": 3.83, "neighbours": 4, "spins": "parallel", "J_meV": -0.21}, {"pair": "Gd–Gd", "distance_Å": 3.9, "neighbours": 2, "spins": "parallel", "J_meV": -0.1}, {"pair": "Gd–Gd", "distance_Å": 3.92, "neighbours": 2, "spins": "opposed", "J_meV": -0.14}, {"pair": "Gd–Gd", "distance_Å": 4.57, "neighbours": 1, "spins": "opposed", "J_meV": -0.09}, {"pair": "Gd–Gd", "distance_Å": 4.89, "neighbours": 1, "spins": "opposed", "J_meV": -0.15}, {"pair": "Gd–Gd", "distance_Å": 5.26, "neighbours": 1, "spins": "opposed", "J_meV": -0.03}, {"pair": "Gd–Gd", "distance_Å": 5.33, "neighbours": 2, "spins": "opposed", "J_meV": -0.01}, {"pair": "Gd–Gd", "distance_Å": 6.01, "neighbours": 2, "spins": "opposed", "J_meV": -0.01}, {"pair": "Gd–Gd", "distance_Å": 6.26, "neighbours": 2, "spins": "opposed", "J_meV": -0.01}, {"pair": "Gd–Gd", "distance_Å": 6.34, "neighbours": 2, "spins": "parallel", "J_meV": 0.0}, {"pair": "Gd–Gd", "distance_Å": 6.55, "neighbours": 2, "spins": "opposed", "J_meV": 0.0}]}, "ground_state": {"method": "r²SCAN", "program": "dft", "energy_above_hull_meV_per_atom": 0, "magnetic_order": "antiferromagnetic"}, "notes_on_the_results": {"notes": ["They are fitted to E = −Σ J e·e over pairs of unit vectors, so a positive J favours parallel spins. There are 16 couplings, out to 6.6 Å, which take in those of longer bonds. Of the couplings, 3 are too small to tell from none, and taken as none. The fit misses the energies by 0.00 meV per spin, where those energies span 3.2 meV per spin.", "All of one atom's couplings add up to: Gd +2.16 meV. In such a sum each counts as positive where it favours this order. In the model, parallel spins lie 3.2 meV per spin above this order, with the structure held.", "In the model this order is stable against every small turn, so no spiral, canting or other order lies lower.", "Couplings that oppose this order cancel 32% of those that favour it. The Monte Carlo's figure is sensitive to errors in that share."]}, "run_times": {"this_property": ["r²SCAN single point, 20 runs (spin-polarised): from 7 s (6 atoms, 108 k-points) to 30 s (24 atoms, 30 k-points) on 4 vCPUs (AMD EPYC), summing to 4.4 min.", "r²SCAN single point, 12 runs (24 atoms, spin-polarised): from 9 s to 18 s (both of those: 36 k-points) on 16 vCPUs, summing to 2.5 min.", "UppASD, classical Heisenberg Monte Carlo temperature scan with the model's ground state and spin waves (2 spins and 24 couplings per cell, supercells of some thousands of spins): 15 s on 16 vCPUs (Intel Xeon).", "Together these used 62 vCPU-minutes."]}}